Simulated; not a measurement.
{"material": "P4₂/mnm Ti₂N(111) on P-3m1 SrMg₂Sb₂(10-11)", "family": "metals on semiconductors and insulators", "design": {"substrate": "SrMg2Sb2", "film": "Ti2N", "fit": 1}, "method": "One abrupt interface between two stoichiometric slabs in vacuum, at 0 K, with the film strained to the substrate. Indices are on the axes of each space group's standard setting. Each crystal was relaxed beforehand in r²SCAN+rVV10 in VASP. The learned potential PET-MAD ranked its faces and endings, and with D3 chose the arrangement, and but for magnetic metals and some other magnets set the film's thinning and inner displacements and each slab's far face, which DFT holds as they are. r²SCAN+rVV10 in our DFT code (PAW, 480 eV, dipole correction) relaxed up to 6 Å on each side of the interface, and the same atoms of each slab alone, for up to three pairs of endings. The values are those of the pair with the highest work of separation less the cost of its two cuts, which is the potential's less what the bare slabs gain in DFT. Band edges are those of the unstrained bulk crystals in HSE06, plus any spin–orbit shift from r²SCAN in VASP, lined up by the atoms' potentials in each slab's middle, and followed to the interface along any field there.", "check_against_measurements": {"summary": "The barriers were compared with published measurements on 249 pairs, whatever face was measured and with a pair's two barriers related by its measured gap, and were 0.45 eV off for electrons and 0.53 for holes (root mean square), with the largest misses on wide gaps. Their differences between two substrates under one metal beat predicting none, though for electrons only narrowly without the gaps of over 5 eV, but those between two metals on one substrate didn't: they were 0.44 eV off against 0.38, though 70% of those measured at 0.2 eV or more had the right sign. The works were compared with those of 62 pairs, mostly from liquid drops on ceramics or glass and then raised by 28% (the median by which the solid metals' calculated surface energies exceed their liquids' measured surface tensions), and were 0.76 J/m² too high on average, most of all on nitrides, SiC and diamond, and their differences were worse than predicting none (1.04 against 0.54 J/m²). The dipole is unchecked. Where two metals' barriers were calculated to differ by 0.65 eV or more, the measured difference was typically a third of that, so a ranking of metals is the calculation's, and may not hold in real contacts. The 25 electron barriers that were calculated at 0.6 eV or less, with 1.5 eV or more for holes, were 0.5 eV too low on average. About a fifth of the library was added after this comparison: most of its magnets, ordered alloys and semimetals, every crystal of over 24 atoms, and those with Pr, Nd or a noble gas. Eleven electron barriers with those metals, seven of them Cr's, were then 0.77 eV off, or 0.43 without Cr on BN, which was 2.2 eV too low. Three more were stopped unfinished.", "properties": {"electron barrier": {"bar": "missed, with an error in a change of substrate of 0.63 eV, against a bar of 0.40 and 1.31 for predicting no change", "least_change_taken_as_resolved": "0.65 eV"}, "hole barrier": {"bar": "missed, with an error in a change of substrate of 0.80 eV, against a bar of 0.40 and 1.71 for predicting no change", "least_change_taken_as_resolved": "0.8 eV"}}, "failed": {"a barrier's change between two metals on one substrate": "an error of 0.44 eV, against a bar of 0.40 and 0.38 for predicting no change", "work of separation": "an error in a change of 1.04 J/m², against a bar of 0.45 and 0.54 for predicting no change"}}, "known_limit": "Against measurements of liquid metals on crystals with a gap, this method's works of separation did worse than predicting no change. They are those of ideal, clean faces, and can be many times the measured ones, above all on diamond, SiC and nitrides.", "warnings": ["Nothing tests how far the two crystals would react in time, or whether this interface could be grown. Other faces, endings or oxygen contents can give very different values."], "caution": "Some of these results are doubtful; see the notes after them.", "substrate": {"formula": "SrMg2Sb2", "space_group": "P-3m1", "lattice_lengths_A": [4.714, 4.714, 7.824], "face": "(10-11)", "cells_in_the_ending": 1, "outer_planes_before_relaxing": "Mg, SrSb at 0.9 Å, Sb at 1.3 Å, Mg at 2.1 Å", "on_the_relaxed_bare_face": "each element's outermost atom lies at a depth of 0.0 Å for Mg, 0.3 Å for Sb and 0.7 Å for Sr", "hse06_gap_eV": 1.29, "r2scan_rvv10_gap_without_spin_orbit_coupling_eV": 1.3, "spin_orbit_coupling_included": true, "bare_ionisation_energy_eV": 3.89, "bare_electron_affinity_eV": 2.6}, "film": {"formula": "Ti2N", "space_group": "P4_2/mnm", "lattice_lengths_A": [4.933, 4.933, 3.024], "face": "(111)", "cells_in_the_ending": 1, "outer_planes_before_relaxing": "Ti₃N, Ti at 0.4 Å, N at 1.4 Å, Ti₃N at 2.4 Å", "on_the_relaxed_bare_face": "each element's outermost atom lies at a depth of 0.0 Å for N and 0.1 Å for Ti", "note": "The lattice lengths are the unstrained crystal's, and the bare levels the strained film's.", "bare_work_function_eV": 4.41}, "fit": "4 cells of Ti₂N(111) on 3 of SrMg₂Sb₂(10-11), with [2-1-1] along [1-10-1], in 124.8 Å² and 249 atoms; the film is strained by −0.7% and −2.4% in the plane and +0.9% along its normal", "values": {"electron_barrier_eV": 0.28, "hole_barrier_eV": 1.02, "work_of_separation_J_per_m2": 1.45, "shortest_distance_across_A": 2.16, "interface_dipole_eV": 1.54}, "standard_errors": {}, "definitions": {"electron_barrier_eV": "The substrate's conduction edge less the Fermi level.", "hole_barrier_eV": "The Fermi level less the substrate's valence edge.", "work_of_separation_J_per_m2": "The energy to part the interface into two relaxed slabs, with the film still strained.", "shortest_distance_across_A": "The shortest distance between an atom of the substrate and one of the film.", "interface_dipole_eV": "How far joining raises the film's levels against the substrate's, from where a common vacuum level puts them."}, "search": ["the learned potential PET-MAD, with D3's dispersion, relaxed 32 placings of 2 pairs of endings, and has a work of separation of 1.73 J/m² for this one", "SrMg₂Sb₂ ends, before relaxing and in one cell of its face, in Mg, SrSb at 0.9 Å, Sb at 1.3 Å, Mg at 2.1 Å", "Ti₂N ends, before relaxing and in one cell of its face, in Ti₃N, Ti at 0.4 Å, N at 1.4 Å, Ti₃N at 2.4 Å"], "other_endings": ["in the same DFT with Ti₂N ending in N, Ti₃N at 1.1 Å, Ti at 1.4 Å, N at 2.3 Å, which ranks 0.32 J/m² behind: electron barrier 0.54 eV, hole barrier 0.75 eV, dipole +0.97 eV and work of separation 1.14 J/m², with a bare work function of 4.11 eV for Ti₂N and N–Mg nearest across (its joined cell's furthest atom, of Mg, moved 0.75 Å)"], "bonding": "shortest distance across 2.16 Å (N–Mg, the film's atom first); contacts within 1.17 times their covalent radii and 0.7 Å of both atoms' shortest: N–Mg 0.8 per nm² at 2.16 Å, Ti–Sb 13.6 per nm² at 2.73–3.23 Å, Ti–Mg 4.8 per nm² at 2.76–3.10 Å, N–Sr 1.6 per nm² at 2.81–2.84 Å, Ti–Sr 4.0 per nm² at 3.09–3.50 Å", "structure": {"cell_A": [[-7.07, -8.825, 0.0], [7.07, -8.825, 0.0], [0.0, 0.0, 50.4]], "symbols": "Mg Sb Sr Sb Mg Mg Sb Sr Sb Mg Mg Sb Sr Sb Mg Mg Sb Sr Sb Mg Mg Sb Sr Sb Mg Mg Sb Sr Sb Mg Mg Sb Sr Sb Mg Mg Sb Sr Sb Mg Mg Sb Sr Sb Mg Mg Sb Sr Sb Mg Mg Sb Sr Sb Mg Mg Sb Sr Sb Mg Mg Sb Sr Sb Mg Mg Sb Sr Sb Mg Mg Sb Sr Sb Mg Mg Sb Sr Sb Mg Mg Sb Sr Sb Mg Mg Sb Sr Sb Mg Mg Sb Sr Sb Mg Mg Sb Sr Sb Mg Mg Sb Sr Sb Mg N Ti Ti Ti N Ti N Ti Ti Ti N Ti N Ti Ti Ti N Ti N Ti Ti Ti N Ti N Ti Ti Ti N Ti N Ti Ti Ti N Ti N Ti Ti Ti N Ti N Ti Ti Ti N Ti N Ti Ti Ti N Ti N Ti Ti Ti N Ti N Ti Ti Ti N Ti N Ti Ti Ti N Ti N Ti Ti Ti N Ti N Ti Ti Ti N Ti N Ti Ti Ti N Ti N Ti Ti Ti N Ti N Ti Ti Ti N Ti N Ti Ti Ti N Ti N Ti Ti Ti N Ti N Ti Ti Ti N Ti N Ti Ti Ti N Ti N Ti Ti Ti N Ti N Ti Ti Ti N Ti N Ti Ti Ti N Ti", "substrate_atoms": 105, "positions_from_the_learned_potential_A": [[-2.36, -6.32, 6.51], [-0.0, -4.88, 6.87], [4.71, -11.3, 7.23], [-0.0, -0.11, 7.38], [0.0, -7.57, 8.27], [0.0, -4.48, 9.72], [-2.36, -3.02, 10.51], [-0.0, -0.6, 10.78], [-0.0, -7.03, 11.07], [-2.36, -5.6, 11.86], [4.71, -11.39, 13.34], [0.0, -1.14, 14.14], [-0.0, -7.55, 14.41], [-2.36, -5.14, 14.69], [0.0, -3.71, 15.48], [-0.0, -0.68, 16.96], [0.0, -8.08, 17.76], [-2.36, -5.66, 18.03], [-0.0, -3.25, 18.31], [4.71, -10.65, 19.1], [-0.0, -7.62, 20.58], [-2.36, -6.19, 21.37], [-0.0, -3.78, 21.65], [4.71, -10.19, 21.92], [-2.36, -8.76, 22.72], [-2.36, -5.73, 24.2], [0.0, -4.3, 24.99], [4.73, -10.69, 25.19], [-2.4, -8.32, 25.52], [-0.05, -6.91, 26.23], [-0.19, -3.89, 27.79], [4.65, -11.17, 28.47], [-2.15, -9.4, 28.61], [-0.47, -6.55, 29.07], [-2.98, -5.04, 29.34], [2.36, -6.32, 6.51], [-2.36, -13.71, 6.87], [-4.71, -11.3, 7.23], [-2.36, -8.94, 7.38], [4.71, -7.57, 8.27], [-2.35, -13.31, 9.72], [2.36, -3.02, 10.51], [-2.36, -9.42, 10.78], [4.71, -7.03, 11.07], [2.36, -5.6, 11.86], [-4.71, -11.39, 13.34], [-2.36, -9.97, 14.14], [4.71, -7.55, 14.41], [2.36, -5.14, 14.69], [-2.36, -12.54, 15.48], [-2.36, -9.5, 16.96], [4.71, -8.08, 17.76], [2.36, -5.66, 18.03], [-2.36, -12.07, 18.31], [-4.71, -10.65, 19.1], [4.71, -7.62, 20.58], [2.36, -6.19, 21.37], [-2.36, -12.6, 21.65], [-4.71, -10.19, 21.92], [2.36, -8.76, 22.72], [2.36, -5.73, 24.2], [-2.36, -13.13, 24.99], [-4.71, -10.74, 25.27], [2.36, -8.3, 25.58], [4.76, -6.88, 26.32], [-2.25, -12.83, 27.96], [-4.81, -11.42, 29.03], [2.46, -8.77, 28.84], [5.08, -6.54, 29.31], [2.15, -5.34, 29.25], [-0.0, -15.14, 6.51], [2.36, -13.71, 6.87], [-0.0, -11.3, 7.23], [2.36, -8.94, 7.38], [-4.71, -7.57, 8.27], [2.36, -13.31, 9.72], [-0.0, -11.85, 10.51], [2.36, -9.42, 10.78], [-4.71, -7.03, 11.07], [0.0, -14.43, 11.86], [-0.0, -11.39, 13.34], [2.36, -9.97, 14.14], [-4.71, -7.55, 14.41], [-0.0, -13.96, 14.69], [2.36, -12.54, 15.48], [2.36, -9.5, 16.96], [-4.71, -8.08, 17.76], [-0.0, -14.49, 18.03], [2.36, -12.07, 18.31], [0.0, -10.65, 19.1], [-4.71, -7.62, 20.58], [0.0, -15.02, 21.37], [2.36, -12.6, 21.65], [-0.0, -10.19, 21.92], [0.0, -17.59, 22.72], [-0.0, -14.55, 24.2], [2.36, -13.13, 24.99], [-0.01, -10.72, 25.18], [0.07, -17.08, 25.5], [-4.67, -6.8, 26.53], [2.32, -12.35, 27.58], [0.14, -11.5, 29.15], [-0.05, -0.23, 28.56], [-4.44, -7.54, 29.45], [0.93, -14.28, 29.3], [-0.04, -7.05, 43.89], [5.39, -8.48, 43.08], [2.95, -9.9, 42.95], [4.08, -6.0, 42.91], [3.5, -7.95, 43.16], [1.54, -7.39, 42.85], [-1.87, -6.6, 41.85], [3.54, -7.96, 40.92], [1.01, -9.39, 40.75], [2.1, -5.48, 40.71], [1.56, -7.43, 40.75], [-0.41, -6.92, 40.46], [5.04, -8.29, 39.56], [1.65, -7.45, 38.64], [4.44, -6.7, 38.42], [3.74, -9.4, 38.42], [-0.33, -6.95, 38.42], [-2.31, -6.45, 38.21], [3.14, -7.82, 37.27], [-0.25, -6.98, 36.33], [2.54, -6.22, 36.15], [1.85, -8.92, 36.13], [-2.23, -6.47, 36.13], [4.64, -8.15, 35.91], [1.25, -7.33, 34.99], [-2.15, -6.5, 34.04], [0.64, -5.73, 33.85], [-0.04, -8.43, 33.79], [4.74, -8.19, 33.84], [2.76, -7.66, 33.66], [-0.67, -6.83, 32.68], [4.79, -8.24, 31.77], [2.23, -9.6, 31.86], [3.41, -5.85, 31.65], [2.8, -7.77, 31.48], [0.92, -7.11, 31.44], [3.49, -11.46, 43.89], [1.86, -4.07, 43.08], [-0.58, -5.48, 42.95], [0.55, -1.59, 42.91], [-0.04, -3.53, 43.16], [-2.0, -2.98, 42.85], [1.66, -11.01, 41.85], [0.01, -3.55, 40.92], [-2.53, -4.97, 40.75], [5.64, -9.89, 40.71], [-1.98, -3.02, 40.75], [3.13, -11.33, 40.46], [1.5, -3.88, 39.56], [-1.89, -3.04, 38.64], [0.9, -2.29, 38.42], [0.21, -4.99, 38.42], [3.21, -11.36, 38.42], [1.23, -10.86, 38.21], [-0.4, -3.4, 37.27], [3.29, -11.39, 36.33], [-1.0, -1.81, 36.15], [-1.69, -4.51, 36.12], [1.3, -10.88, 36.13], [1.1, -3.74, 35.9], [-2.28, -2.91, 34.99], [1.37, -10.96, 34.06], [4.19, -10.15, 33.84], [3.5, -12.84, 33.82], [1.21, -3.78, 33.82], [-0.77, -3.26, 33.66], [2.9, -11.27, 32.69], [1.26, -3.8, 31.77], [-1.24, -5.17, 31.68], [-0.23, -1.37, 31.73], [-0.69, -3.29, 31.52], [4.43, -11.58, 31.33], [-1.81, -13.67, 43.89], [-3.44, -6.28, 43.08], [-5.88, -7.69, 42.95], [2.31, -12.62, 42.91], [1.73, -14.56, 43.16], [-0.23, -14.01, 42.85], [3.43, -4.39, 41.85], [1.78, -14.58, 40.92], [-0.76, -16.0, 40.75], [0.33, -12.1, 40.71], [-0.21, -14.05, 40.75], [-2.17, -13.54, 40.46], [-3.8, -6.09, 39.56], [-0.12, -14.07, 38.64], [2.67, -13.32, 38.42], [-5.1, -7.2, 38.42], [-2.1, -13.57, 38.42], [2.99, -4.24, 38.21], [1.37, -14.43, 37.27], [-2.01, -13.6, 36.33], [0.77, -12.83, 36.14], [0.08, -15.54, 36.12], [3.08, -4.26, 36.13], [-4.21, -5.95, 35.91], [-0.52, -13.94, 34.98], [3.17, -4.28, 34.04], [-1.16, -12.34, 33.84], [-1.81, -15.04, 33.8], [-4.13, -5.97, 33.85], [0.95, -14.26, 33.62], [-2.45, -13.43, 32.67], [-4.09, -5.97, 31.81], [0.51, -16.23, 31.59], [1.6, -12.36, 31.57], [0.99, -14.26, 31.47], [-0.93, -13.64, 31.38], [-5.35, -9.26, 43.89], [0.09, -10.69, 43.08], [-2.35, -12.1, 42.95], [-1.22, -8.21, 42.91], [-1.8, -10.15, 43.16], [-3.76, -9.6, 42.85], [6.96, -8.8, 41.85], [-1.76, -10.17, 40.92], [-4.29, -11.59, 40.75], [-3.2, -7.69, 40.71], [-3.75, -9.64, 40.75], [-5.71, -9.12, 40.46], [-0.26, -10.5, 39.56], [-3.65, -9.66, 38.64], [-0.87, -8.91, 38.42], [-1.56, -11.61, 38.42], [-5.63, -9.16, 38.42], [6.53, -8.65, 38.21], [-2.16, -10.02, 37.27], [-5.55, -9.19, 36.33], [-2.77, -8.42, 36.14], [-3.46, -11.12, 36.11], [6.61, -8.67, 36.13], [-0.67, -10.36, 35.9], [-4.05, -9.53, 34.97], [6.7, -8.68, 34.05], [-4.67, -7.93, 33.84], [-5.33, -10.63, 33.81], [-0.58, -10.39, 33.82], [-2.56, -9.84, 33.59], [-5.96, -9.02, 32.68], [-0.54, -10.43, 31.77], [-3.05, -11.79, 31.56], [-2.0, -7.9, 31.55], [-2.46, -9.86, 31.4], [-4.49, -9.48, 31.37]], "relaxed_positions_A": [[-2.36, -6.32, 6.51], [-0.0, -4.88, 6.87], [4.71, -11.3, 7.23], [-0.0, -0.11, 7.38], [0.0, -7.57, 8.27], [0.0, -4.48, 9.72], [-2.36, -3.02, 10.51], [-0.0, -0.6, 10.78], [0.0, -7.03, 11.07], [-2.36, -5.6, 11.86], [4.71, -11.39, 13.34], [0.0, -1.14, 14.14], [0.0, -7.55, 14.41], [-2.36, -5.14, 14.69], [0.0, -3.71, 15.48], [0.0, -0.68, 16.96], [0.0, -8.08, 17.76], [-2.36, -5.66, 18.03], [0.0, -3.25, 18.31], [4.71, -10.65, 19.1], [0.0, -7.62, 20.58], [-2.36, -6.19, 21.37], [0.0, -3.78, 21.65], [4.71, -10.19, 21.92], [-2.36, -8.76, 22.72], [-2.36, -5.73, 24.2], [0.0, -4.3, 24.99], [4.72, -10.68, 25.23], [-2.38, -8.33, 25.5], [-0.03, -6.91, 26.27], [-0.17, -3.89, 27.83], [4.68, -11.19, 28.49], [-2.16, -9.43, 28.61], [-0.5, -6.57, 29.09], [-2.98, -5.04, 29.33], [2.36, -6.32, 6.51], [-2.36, -13.71, 6.87], [-4.71, -11.3, 7.23], [-2.36, -8.94, 7.38], [4.71, -7.57, 8.27], [-2.35, -13.31, 9.72], [2.36, -3.02, 10.51], [-2.36, -9.42, 10.78], [4.71, -7.03, 11.07], [2.36, -5.6, 11.86], [-4.71, -11.39, 13.34], [-2.36, -9.97, 14.14], [4.71, -7.55, 14.41], [2.36, -5.14, 14.69], [-2.36, -12.54, 15.48], [-2.36, -9.5, 16.96], [4.71, -8.08, 17.76], [2.36, -5.66, 18.03], [-2.36, -12.07, 18.31], [-4.71, -10.65, 19.1], [4.71, -7.62, 20.58], [2.36, -6.19, 21.37], [-2.36, -12.6, 21.65], [-4.71, -10.19, 21.92], [2.36, -8.76, 22.72], [2.36, -5.73, 24.2], [-2.36, -13.13, 24.99], [-4.72, -10.74, 25.3], [2.36, -8.28, 25.57], [4.75, -6.88, 26.36], [-2.31, -12.86, 28.03], [-4.81, -11.43, 29.02], [2.42, -8.85, 28.87], [5.04, -6.58, 29.33], [2.13, -5.36, 29.26], [-0.0, -15.14, 6.51], [2.36, -13.71, 6.87], [0.0, -11.3, 7.23], [2.36, -8.94, 7.38], [-4.71, -7.57, 8.27], [2.36, -13.31, 9.72], [-0.0, -11.85, 10.51], [2.36, -9.42, 10.78], [-4.71, -7.03, 11.07], [0.0, -14.43, 11.86], [0.0, -11.39, 13.34], [2.36, -9.97, 14.14], [-4.71, -7.55, 14.41], [0.0, -13.96, 14.69], [2.36, -12.54, 15.48], [2.36, -9.5, 16.96], [-4.71, -8.08, 17.76], [0.0, -14.49, 18.03], [2.36, -12.07, 18.31], [0.0, -10.65, 19.1], [-4.71, -7.62, 20.58], [0.0, -15.02, 21.37], [2.36, -12.6, 21.65], [0.0, -10.19, 21.92], [0.0, -17.59, 22.72], [0.0, -14.55, 24.2], [2.36, -13.13, 24.99], [0.0, -10.73, 25.23], [0.07, -17.07, 25.49], [-4.64, -6.8, 26.57], [2.33, -12.32, 27.61], [0.08, -11.54, 29.14], [-0.05, -0.23, 28.56], [-4.43, -7.54, 29.47], [0.93, -14.27, 29.28], [-0.05, -7.04, 43.92], [5.38, -8.47, 43.11], [2.94, -9.88, 42.98], [4.07, -5.99, 42.94], [3.49, -7.93, 43.19], [1.53, -7.38, 42.88], [-1.88, -6.58, 41.88], [3.53, -7.94, 40.95], [1.0, -9.37, 40.78], [2.09, -5.46, 40.74], [1.55, -7.42, 40.78], [-0.42, -6.9, 40.49], [5.03, -8.28, 39.59], [1.64, -7.44, 38.67], [4.43, -6.69, 38.45], [3.73, -9.39, 38.45], [-0.34, -6.93, 38.45], [-2.32, -6.43, 38.24], [3.13, -7.8, 37.3], [-0.26, -6.96, 36.36], [2.53, -6.2, 36.17], [1.85, -8.91, 36.14], [-2.24, -6.45, 36.15], [4.64, -8.13, 35.94], [1.23, -7.32, 35.01], [-2.16, -6.5, 34.07], [0.62, -5.71, 33.87], [-0.06, -8.41, 33.8], [4.74, -8.17, 33.87], [2.75, -7.65, 33.67], [-0.67, -6.81, 32.7], [4.76, -8.23, 31.79], [2.24, -9.6, 31.86], [3.41, -5.82, 31.67], [2.79, -7.76, 31.47], [0.92, -7.07, 31.46], [3.48, -11.45, 43.92], [1.85, -4.05, 43.11], [-0.59, -5.47, 42.98], [0.54, -1.57, 42.94], [-0.05, -3.52, 43.19], [-2.01, -2.96, 42.88], [1.65, -10.99, 41.88], [-0.0, -3.53, 40.95], [-2.54, -4.96, 40.78], [5.63, -9.88, 40.74], [-1.99, -3.0, 40.78], [3.12, -11.31, 40.49], [1.49, -3.87, 39.59], [-1.9, -3.02, 38.67], [0.89, -2.28, 38.45], [0.2, -4.97, 38.45], [3.2, -11.35, 38.45], [1.22, -10.85, 38.24], [-0.41, -3.39, 37.3], [3.28, -11.38, 36.36], [-1.0, -1.79, 36.18], [-1.68, -4.49, 36.14], [1.3, -10.86, 36.16], [1.1, -3.72, 35.94], [-2.29, -2.9, 35.02], [1.36, -10.95, 34.08], [4.17, -10.13, 33.87], [3.49, -12.83, 33.84], [1.2, -3.76, 33.85], [-0.78, -3.23, 33.67], [2.91, -11.26, 32.73], [1.24, -3.81, 31.79], [-1.25, -5.16, 31.7], [-0.21, -1.35, 31.72], [-0.71, -3.26, 31.5], [4.4, -11.53, 31.34], [-1.82, -13.66, 43.92], [-3.45, -6.26, 43.11], [-5.89, -7.68, 42.98], [2.3, -12.6, 42.94], [1.72, -14.55, 43.19], [-0.24, -13.99, 42.88], [3.42, -4.37, 41.88], [1.77, -14.56, 40.95], [-0.77, -15.99, 40.78], [0.32, -12.08, 40.74], [-0.22, -14.03, 40.78], [-2.18, -13.52, 40.49], [-3.81, -6.07, 39.59], [-0.13, -14.06, 38.67], [2.66, -13.31, 38.45], [-5.11, -7.18, 38.45], [-2.11, -13.55, 38.45], [2.98, -4.23, 38.24], [1.36, -14.42, 37.3], [-2.02, -13.58, 36.36], [0.76, -12.82, 36.17], [0.08, -15.52, 36.14], [3.07, -4.25, 36.16], [-4.21, -5.94, 35.93], [-0.53, -13.93, 35.0], [3.15, -4.29, 34.07], [-1.17, -12.32, 33.86], [-1.81, -15.03, 33.81], [-4.13, -5.97, 33.86], [0.95, -14.25, 33.62], [-2.44, -13.42, 32.69], [-4.08, -5.94, 31.82], [0.51, -16.23, 31.6], [1.65, -12.34, 31.58], [1.0, -14.24, 31.45], [-0.94, -13.64, 31.36], [-5.36, -9.24, 43.92], [0.08, -10.67, 43.11], [-2.36, -12.09, 42.98], [-1.23, -8.19, 42.94], [-1.81, -10.14, 43.19], [-3.77, -9.58, 42.88], [6.95, -8.79, 41.88], [-1.77, -10.15, 40.95], [-4.3, -11.58, 40.78], [-3.21, -7.67, 40.74], [-3.76, -9.62, 40.78], [-5.72, -9.11, 40.49], [-0.28, -10.48, 39.59], [-3.66, -9.64, 38.67], [-0.88, -8.89, 38.45], [-1.57, -11.59, 38.45], [-5.64, -9.14, 38.45], [6.52, -8.64, 38.24], [-2.17, -10.01, 37.3], [-5.56, -9.17, 36.36], [-2.78, -8.41, 36.17], [-3.45, -11.11, 36.13], [6.61, -8.65, 36.16], [-0.68, -10.34, 35.93], [-4.06, -9.51, 35.0], [6.7, -8.67, 34.07], [-4.68, -7.92, 33.84], [-5.34, -10.62, 33.82], [-0.59, -10.38, 33.84], [-2.57, -9.84, 33.61], [-5.96, -9.01, 32.7], [-0.54, -10.44, 31.78], [-3.04, -11.81, 31.6], [-1.99, -7.92, 31.57], [-2.47, -9.86, 31.37], [-4.49, -9.48, 31.39]], "largest_force_eV_per_A": 0.022}, "notes_on_the_results": {"warnings": ["The joined cell has rearranged, moving an atom of Mg in SrMg₂Sb₂ by 1.2 Å, and another search could end elsewhere."]}, "run_times": ["structure search with the learned potential PET-MAD and D3 (249 atoms): 432 s on 16 vCPUs (AMD EPYC).", "r²SCAN+rVV10 potentials and edges of a bulk crystal in our DFT code (5 atoms): 6 s on 16 vCPUs (AMD EPYC).", "HSE06 band edges of a bulk crystal in our DFT code (5 atoms): 12 s on 16 vCPUs (AMD EPYC).", "r²SCAN+rVV10 relaxation of a slab in our DFT code, 5 runs (105 to 249 atoms): 95 to 1,403 s each on 16 vCPUs (AMD EPYC, Intel Xeon).", "r²SCAN+rVV10 single point of a slab in our DFT code, 2 runs (249 atoms): 727 to 2,254 s each on 60 vCPUs (Intel Xeon).", "r²SCAN+rVV10 single point of a slab in our DFT code, 3 runs (105 to 144 atoms): 311 to 398 s each on 16 vCPUs (AMD EPYC, Intel Xeon)."]}